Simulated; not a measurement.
{"property": "local vibrational modes of a defect", "host": "α-quartz SiO₂", "formula": "SiO2", "defect": "Zr on a site of Si paired with an interstitial O", "symbol": "Zr_Si–O_i", "charge": "-1", "space_group_of_the_host": "P3_221", "series": ["Local modes of an interstitial O paired with another defect, in α-quartz SiO₂", "Local modes of Zr_Si–O_i in α-quartz SiO₂, by charge", "Local modes of Zr_Si–O_i(-1) across hosts"], "method": "Every value is calculated by DFT, and not measured, in the plane-wave PAW program VASP 6.6.1, and is in the meta-GGA r²SCAN unless it's under another method's name. The cell has 72 sites, on the lattice of r²SCAN in our DFT code, with one mean-value k-point, a cutoff of 500 eV and the PAW files O_GW_new, Si and Zr_sv_GW. Its charge has a uniform background, and its forces no correction for that. Each run began with a rough one in PBEsol, from neutral atoms, whose mismatch in charge can set off a BRMIX warning there. The form and spin that it starts from were the lowest at this charge in HSE06, in a search of many sites, shapes and spins in our DFT code, on an earlier build, in which this charge is stable for some Fermi levels. That leaves out states whose carrier spreads into the host's bands. Such a search misses a lower form in about 4% of cases. r²SCAN relaxed that start, and moved the light atom (O#1) by ±0.02 Å along three axes. The other force constants began as the perfect supercell's in r²SCAN, with guessed springs for new bonds. Those that a local mode needs were then calculated, by further moves along it, until at least 95% of it lay along calculated moves. That analysis is by our own code. To compare methods, the screened hybrid HSE06 and the GGAs PBEsol and RPBE were each set to relax the defect in that cell, and to move one light atom there along its stiffest axis. All keep that one lattice. Each method's own would change its values. There is no dispersion term, spin–orbit coupling, temperature or zero-point expansion of the lattice.", "lab_check": "For modes of heavier atoms, r²SCAN passed a check against 45 measured lines in semiconductors, with none in an oxide. It found no mode for one. Its harmonic values of the rest were 2.0% off on average and 9% at worst, and its changes between defects in one host were 8% off, with the right sign in 269 of the 270 that were over 3%. HSE06 was about 2% off, and PBEsol and RPBE 3 to 4% too low. Over both H and heavier atoms, 45 isotope shifts were 4.6% off. Most of the measured lines were read in abstracts, reviews and tables, and no mode in a gap of the host's bands was among them.", "known_error": "In 95 defects in oxides, nitrides and other crystals with wide gaps, a cell of about twice this size changed local modes by 0.5% on average and 2.6% at most, but for one that relaxed otherwise. A 2×2×2 k-mesh changed those of about 120 defects by 0.2% on average and 3% at most. Harder PAW files at 950 eV changed 115 defects' modes by 0.5% on average and 7% at most. Moving every atom changed three defects' by at most 0.2%. A mode near a band's edge can count as local in one cell and not in another, and one can be missed if it's weakly localised, above all in a gap, or if it lies mostly on a displaced neighbour. Under 1,000 cm⁻¹ HSE06's values, which come from its forces, are now and then rough. ", "definitions": "A local mode here lies outside the perfect crystal's phonon bands (over 1% above their top, or in a gap and 2.5% clear of them), and has at least 30% of its kinetic energy on the light atoms and their neighbours. The defect's other atoms may have modes of their own, which are given apart, and only where they were calculated and lie over 2% above the bands. The point group is that of the atoms within about 3 Å of the defect, to 0.05 Å. Modes that it makes degenerate are given as one, at their mean, since the cell's shape and its k-points can split them, and can lower the point group too. Wavenumbers are harmonic unless they're called anharmonic, and are for each element's commonest isotope. Whether a mode shows in infrared absorption or Raman scattering isn't calculated. A light atom's force constants and own wavenumbers are with every other atom held, along its three principal axes, and aren't lines of a spectrum. Its quartiles are those of the wavenumbers among which its kinetic energy along that axis is shared once all atoms move. Inside the host's bands these are rough, since they rest mostly on the perfect crystal's force constants, and are no sharp lines. A small v is a vacancy.", "structure_in_r²SCAN": {"shape": "One O lies between the sites, with 1 Si at 1.79 Å, 1 O at 2.07 Å and 1 Zr at 2.07 Å. One Zr lies on a 4-fold site of Si, with 5 O at 1.96 to 2.07 Å. Those two atoms are 2.07 Å apart.", "point_group": "C1", "atoms_Å": {"O#1": "0.000 0.000 0.000", "Si#2": "-0.631 -0.160 -1.673", "O#3": "-1.209 1.294 -1.065", "Zr#4": "0.303 2.047 0.121"}, "largest_force_left_eV/Å": 0.008}, "electrons_in_r²SCAN": {"net_spin_μB": 1, "moments_in_the_atoms'_spheres_μB": {"O#1": 0.52, "O#3": 0.39}, "least_gap_within_one_spin_at_the_k_point_eV": 2.65, "energies_of_other_net_spins_above_it_unrelaxed_eV": {"3 μB": 6.44}}, "top_of_the_host's_phonon_bands_in_r²SCAN": "1226 cm⁻¹, from the force constants of a perfect cell of 144 sites. Those lack the long-range field of the longest longitudinal optical waves, which may lie higher, or in a gap. Without that field a gap among the optical bands can also close, and a mode in it then isn't listed.", "local_modes": "In r²SCAN none was found about O#1, whose motion is shared among the host's own modes, or only weakly localised.", "light_atoms_in_r²SCAN": [{"atom": "O#1", "neighbours_Å": {"Si#2": 1.795, "O#3": 2.067, "Zr#4": 2.072}, "principal_axes": [{"axis": "-0.37 -0.72 -0.59", "force_constant_eV/Å²": 17.4, "own_wavenumber_cm⁻¹": 544, "quartiles_cm⁻¹": [450, 560, 590]}, {"axis": "0.35 -0.70 0.62", "force_constant_eV/Å²": 15.3, "own_wavenumber_cm⁻¹": 510, "quartiles_cm⁻¹": [400, 430, 670]}, {"axis": "0.86 -0.02 -0.51", "force_constant_eV/Å²": 5.35, "own_wavenumber_cm⁻¹": 302, "quartiles_cm⁻¹": [80, 270, 380]}]}], "own_wavenumber_of_O#1_along_its_stiffest_axis": {"by_method_cm⁻¹": {"r²SCAN": 544, "HSE06": 551, "PBEsol": 538, "RPBE": 532}, "methods'_range_as_%_of_their_mean": 3.6}, "bonds_by_method_Å": {"O#1–Si#2": {"r²SCAN": 1.795, "HSE06": 1.788, "PBEsol": 1.787, "RPBE": 1.798}}, "host_crystal": {"primitive_cell_Å": ["4.9192 0.0000 0.0000", "-2.4596 4.2602 0.0000", "0.0000 0.0000 5.4160"], "supercell_matrices": {"72 sites": [[-1, -2, -1], [1, 2, -1], [2, 0, -1]]}}, "run_times": ["r²SCAN relaxation, force constants and local modes, in VASP, in the small cell (73 atoms): 3,840 s on 16 vCPUs (AMD EPYC).", "HSE06 relaxation and displacements, in VASP, in the small cell (73 atoms): 4,912 s on 32 vCPUs (AMD EPYC).", "PBEsol relaxation and displacements, in VASP, in the small cell (73 atoms): 1,212 s on 16 vCPUs (AMD EPYC).", "RPBE relaxation and displacements, in VASP, in the small cell (73 atoms): 910 s on 16 vCPUs (AMD EPYC).", "r²SCAN single point at another spin, in VASP, in the small cell (73 atoms): 148 s on 16 vCPUs (AMD EPYC)."]}